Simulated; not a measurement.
{"property": "segregation of a dopant, solute or vacancy to a planar fault", "host": "Al", "host_structure": "fcc", "fault": "top of the slip by 1/6[1 1 -2] on (1 1 1)", "guest": "Ir on a site of Al", "series": ["Guests on sites of Al at the top of the slip by 1/6[1 1 -2] on (1 1 1) in fcc Al"], "definition": "A segregation energy is that of the cell with the guest at a site, less that with it at the reference, 10.4 Å from the fault's middle. A negative one means that the fault binds the guest. The crystal has slipped by 0.62 of the vector, where its energy is highest, so a negative one lowers the barrier to slip.", "method": "r²SCAN, with plane waves and PAW, in a fixed periodic cell of 120 sites, in which the faults lie 23 Å apart and the guest 9.8 Å from its images. The learned potential PET-MAD, which knows no charge, relaxed 15 starts, with the guest or its neighbours pushed off each site. r²SCAN relaxed every atom, from each ideal site, keeping each start's symmetry, with each atomic plane's centre held sideways. The plane waves faded out smoothly about a cutoff of 570 eV, with Gaussian smearing of 0.2 eV, and energies are taken to zero width. It was relaxed on 4×4×2 k-points, and its energy is on 10×10×3. The DFT code's search for lower electronic states ran on each final structure, on the coarser mesh, and included magnetic ones. PBEsol and RPBE repeated the main sites as single points on r²SCAN's structures, at 330 and 330 eV. The structures were scaled by 1.005 for PBEsol and 1.018 for RPBE, which brings the pure host to that functional's own volume. There is no spin–orbit coupling, and no vibration or temperature. Neighbours are listed out to 3.45 Å, or to 1.22 times the nearest one's distance if that is more.", "known_errors": "These segregation energies haven't been checked against measurements. Wider or longer cells, or denser k-meshes, moved the energies of ten substitutional solutes in nonmagnetic elemental metals by 0.005 eV (5%) on average, and at most by 0.02. Larger cells weren't tried in compounds. A search with three times the starts and no symmetry changed one of 13 cases drawn at random, none of them an interstitial, by over 0.01 eV. That was Ni in TiN, by 0.06, which can leave its site in several directions. A metal's expansion is an estimate, corrected by the finer mesh's stress and a guessed stiffness, and can differ by 0.05 Å from its relaxed structure's.", "segregation_energy_on_the_site_nearest_the_fault's_middle_eV": {"r2SCAN": 0.042, "PBEsol": 0.051, "RPBE": 0.047}, "agreement": "The methods agree on the sign. They span 0.009, or 19% of their mean size.", "lowest_site_near_the_fault": {"height_ang": -5.82, "segregation_energy_eV": {"r2SCAN": -0.061, "PBEsol": -0.056, "RPBE": -0.055}}, "sites": [{"height_ang": -1.19, "segregation_energy_eV": {"r2SCAN": 0.042, "PBEsol": 0.051, "RPBE": 0.047}, "r2SCAN": {"without_the_guest": {"neighbours_ang": "2 Al at 2.783, 6 Al at 2.825, 3 Al at 2.832, 1 Al at 3.283"}, "neighbours_ang": "2 Al at 2.632, 1 Al at 2.641, 2 Al at 2.708, 2 Al at 2.746, 2 Al at 2.769, 2 Al at 2.797", "move_off_the_site_ang": 0.2, "segregation_on_the_coarser_mesh_eV": 0.04}}, {"height_ang": -3.51, "segregation_energy_eV": {"r2SCAN": 0.091, "PBEsol": 0.099, "RPBE": 0.097}, "r2SCAN": {"without_the_guest": {"neighbours_ang": "9 Al at 2.824, 3 Al at 2.832"}, "neighbours_ang": "2 Al at 2.719, 2 Al at 2.734, 1 Al at 2.737, 2 Al at 2.759, 1 Al at 2.783, 2 Al at 2.788, 2 Al at 2.801", "move_off_the_site_ang": 0.05, "segregation_on_the_coarser_mesh_eV": 0.093}}, {"height_ang": -5.82, "segregation_energy_eV": {"r2SCAN": -0.061, "PBEsol": -0.056, "RPBE": -0.055}, "r2SCAN": {"without_the_guest": {"neighbours_ang": "12 Al at 2.825"}, "neighbours_ang": "1 Al at 2.737, 2 Al at 2.744, 3 Al at 2.756, 1 Al at 2.760, 5 Al at 2.767", "move_off_the_site_ang": 0.02, "segregation_on_the_coarser_mesh_eV": -0.07}}, {"height_ang": -8.12, "segregation_energy_eV": {"r2SCAN": -0.015}, "r2SCAN": {"without_the_guest": {"neighbours_ang": "12 Al at 2.826"}, "neighbours_ang": "4 Al at 2.753, 8 Al at 2.760", "move_off_the_site_ang": 0.0, "segregation_on_the_coarser_mesh_eV": -0.017}}, {"height_ang": -10.43, "role": "the reference", "stands_at_eV": 0.0, "r2SCAN": {"without_the_guest": {"neighbours_ang": "12 Al at 2.826"}, "neighbours_ang": "3 Al at 2.749, 7 Al at 2.760, 2 Al at 2.763", "move_off_the_site_ang": 0.01}}], "change_in_the_fault's_energy_for_each_percent_of_those_sites_mJ_per_m2": {"about": "It's an estimate for dilute guests spread at random, with no segregation. One part sums the energies on the 6 atomic planes of Al nearest the fault, and is uncertain by about 2.1, from the reference alone. The other is from the fault's own stress, as each per cent changes the lattice by −0.152%, taken as alike along all axes.", "r2SCAN": 3.4, "its_parts": {"from_the_sites": 3.3, "from_the_lattice": 0.1}}, "relaxation_volume_at_the_reference_from_the_cell's_pressure_r2SCAN_ang3": -7.3, "clean_fault_r2SCAN": {"energy_mJ_per_m2": 218, "expansion_along_the_normal_ang": 0.09, "volume_for_each_site_ang3": 16.02}, "perfect_crystal_r2SCAN": {"space_group": "Fm-3m (225)", "unstrained_cell_to_which_the_indices_refer": {"a_ang": 3.995, "b_ang": 3.995, "c_ang": 3.995, "alpha": 90.0, "beta": 90.0, "gamma": 90.0}, "bulk_modulus_at_fixed_shape_and_sites_GPa": 92}, "structures_r2SCAN": {"about": "The atoms are those nearest the guest, in Å from it, with z along the fault's normal.", "cell_ang": [[8.475, -4.893, 0.0], [0.0, 9.786, 0.0], [-0.537, 1.321, 23.177]], "at_a_height_of_-1.19_ang": ["Ir 0.000 0.000 0.000", "Al -0.020 1.593 -2.095", "Al 1.371 -0.814 -2.094", "Al -1.414 -0.816 -2.075", "Al 1.344 2.340 0.224", "Al 2.700 -0.007 0.224", "Al -2.735 0.002 0.233", "Al -1.366 -2.372 0.232", "Al -0.544 1.247 2.412", "Al 0.810 -1.094 2.413", "Al 1.352 -2.445 0.135", "Al -1.441 2.394 0.134", "Al -2.021 -1.168 2.631", "Al 2.312 1.333 2.631", "Al 2.851 1.645 -2.102", "Al -2.903 1.637 -2.129", "Al -0.034 -3.334 -2.129", "Al -0.567 -3.589 2.571", "Al -3.393 1.303 2.570", "Al 0.862 3.745 2.558", "Al 3.675 -1.127 2.558", "Al 1.393 0.804 -4.387", "Al -1.437 0.800 -4.387", "Al -0.026 -1.645 -4.387", "Al 4.174 -0.807 -2.084", "Al -2.819 -3.250 -2.073", "Al -1.445 4.037 -2.106", "Al 2.774 -3.271 -2.106", "Al -0.553 -0.320 4.820", "Al 4.216 2.434 0.243"], "at_the_reference": ["Ir 0.000 0.000 0.000", "Al -1.380 0.799 2.239", "Al 1.383 0.798 2.238", "Al 0.002 -1.593 2.240", "Al -1.379 -0.794 -2.253", "Al 1.381 -0.795 -2.253", "Al -1.380 -2.390 -0.006", "Al 1.383 -2.389 -0.006", "Al -2.761 0.002 -0.006", "Al 0.001 1.595 -2.254", "Al -1.379 2.393 -0.007", "Al 1.383 2.392 -0.007", "Al 2.763 0.002 -0.007", "Al -2.860 -1.650 2.295", "Al 2.862 -1.650 2.296", "Al 0.001 3.305 2.295", "Al 0.002 -3.301 -2.311", "Al -2.858 1.652 -2.311", "Al 2.861 1.652 -2.310", "Al -1.408 -0.813 4.560", "Al 0.001 1.628 4.560", "Al 1.411 -0.813 4.560", "Al 1.411 -4.041 2.278", "Al -4.205 0.802 2.278", "Al -2.796 3.244 2.277", "Al 1.409 0.815 -4.571", "Al 2.798 3.244 2.277", "Al 0.001 -1.624 -4.572", "Al -1.407 0.815 -4.571", "Al -2.796 -3.242 -2.292"]}, "run_times": ["r²SCAN relaxation of the perfect crystal, in the DFT code (1 atoms): 9 s on 8 vCPUs (AMD EPYC).", "r²SCAN single points of the perfect crystal, in the DFT code (10 atoms): 59 s on 8 vCPUs (AMD EPYC).", "r²SCAN relaxations and single points along a slip, in the DFT code, 2 runs (10 atoms): 62 to 598 s each on 16 vCPUs (AMD EPYC).", "a search of a guest's sites and forms on the learned potential PET-MAD (120 atoms): 39 s on 16 vCPUs (Intel Xeon).", "r²SCAN runs of the wide cell without a guest, in the DFT code, 2 runs (120 atoms): 200 to 426 s each on 16 vCPUs (AMD EPYC, AMD EPYC 9755).", "r²SCAN relaxation and single point of a guest at one site, in the DFT code, 5 runs (120 atoms): 1,034 to 1,331 s each on 32 vCPUs (AMD EPYC 9755).", "PBEsol search for the perfect crystal's volume, in the DFT code (1 atoms): 4 s on 8 vCPUs (AMD EPYC).", "PBEsol single points on r²SCAN's structures, in the DFT code, 4 runs (120 atoms): 403 to 587 s each on 16 vCPUs (AMD EPYC 9755, Intel Xeon, Intel Xeon 6975P-C).", "RPBE search for the perfect crystal's volume, in the DFT code (1 atoms): 5 s on 8 vCPUs (AMD EPYC).", "RPBE single points on r²SCAN's structures, in the DFT code, 4 runs (120 atoms): 484 to 660 s each on 16 vCPUs (AMD EPYC 9755, Intel Xeon 6975P-C, Intel Xeon Platinum 8488C)."]}